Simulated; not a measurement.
{"series": "On a face-centred cubic metal's (111) face with an adatom, a metal atom takes 2 CH₃COO", "what_changes": "the metal", "about": "These values are gathered from the members' own records, and the series may have further members that aren't given here. A pair of members is compared in the methods that have both. The methods disagree on it if two put it in opposite orders, each by more than any stated margin, and it's otherwise too close to tell if one is within that margin. Signs are counted likewise. A percentage is null where the mean size is within the margin. Agreement between methods doesn't show that they're right.", "quantities": [{"quantity": "the energy to take up the last ligand from its acid, in eV", "methods_and_checks": ["A model of a step in thermal atomic layer etching. Materials and reagents are varied systematically, so this pair needn't be a known or workable etch. Each value is the energy of its equation's right side less the left, so a large positive one is a very unfavourable step. What isn't in square brackets is a gas. Each gas is the one written molecule, though some would condense or form dimers, as those of Al and Ga do strongly. Plane-wave PAW DFT, with no zero-point terms. Learned potentials proposed the structures, r²SCAN+rVV10 converged them, and any other method is a single point on those. RPBE has no dispersion term, so can put a state that dispersion binds, as it does a large adsorbed molecule, far too high. This sort of step hasn't been checked against measurements on surfaces."], "members": [{"member": "Cu", "note": "[Cu with 1 CH₃COO] + CH₃COOH → [Cu with 2 CH₃COO] + 0.5 H₂.", "r²SCAN+rVV10": -0.93, "rev-vdW-DF2": -0.53, "RPBE": 0.43}, {"member": "Ni", "note": "[Ni with 1 CH₃COO] + CH₃COOH → [Ni with 2 CH₃COO] + 0.5 H₂. Its own record lists a doubt.", "r²SCAN+rVV10": -1.45, "rev-vdW-DF2": -0.74, "RPBE": 0.2}], "agreement": {"margin": 0.03, "rev-vdW-DF2 against r²SCAN+rVV10": {"on_each_member's_sign": {"agree": 2, "disagree": 0}, "on_each_pair's_order": {"agree": 1, "disagree": 0}, "mean_difference": 0.555, "mean_absolute_difference_as_percent_of_the_mean_size": 46.6, "mean_absolute_difference_in_changes_between_members_as_percent_of_their_mean_size": 59.6}, "RPBE against r²SCAN+rVV10": {"on_each_member's_sign": {"agree": 0, "disagree": 2}, "on_each_pair's_order": {"agree": 1, "disagree": 0}, "mean_difference": 1.5, "mean_absolute_difference_as_percent_of_the_mean_size": 126.5, "mean_absolute_difference_in_changes_between_members_as_percent_of_their_mean_size": 55.8}}}, {"quantity": "the energy for the atom to leave with its ligands, in eV", "methods_and_checks": ["A model of a step in thermal atomic layer etching. Materials and reagents are varied systematically, so this pair needn't be a known or workable etch. Each value is the energy of its equation's right side less the left, so a large positive one is a very unfavourable step. What isn't in square brackets is a gas. Each gas is the one written molecule, though some would condense or form dimers, as those of Al and Ga do strongly. Plane-wave PAW DFT, with no zero-point terms. Learned potentials proposed the structures, r²SCAN+rVV10 converged them, and any other method is a single point on those. RPBE has no dispersion term, so can put a state that dispersion binds, as it does a large adsorbed molecule, far too high. This sort of step hasn't been checked against measurements on surfaces."], "members": [{"member": "Cu", "note": "[Cu with 2 CH₃COO] → [flat surface] + Cu(CH₃COO)₂.", "r²SCAN+rVV10": 2.7, "rev-vdW-DF2": 2.23, "RPBE": 0.57}, {"member": "Ni", "note": "[Ni with 2 CH₃COO] → [flat surface] + Ni(CH₃COO)₂. In r²SCAN+rVV10 another spin of Ni(CH₃COO)₂ lies within 0.3 eV, which the other methods didn't calculate and may prefer. Its own record lists a doubt.", "r²SCAN+rVV10": 3.12, "rev-vdW-DF2": 2.25, "RPBE": 0.71}], "agreement": {"margin": 0.03, "rev-vdW-DF2 against r²SCAN+rVV10": {"on_each_member's_sign": {"agree": 2, "disagree": 0}, "on_each_pair's_order": {"agree": 0, "disagree": 0, "too_close_to_tell": 1}, "mean_difference": -0.67, "mean_absolute_difference_as_percent_of_the_mean_size": 23.0, "mean_absolute_difference_in_changes_between_members_as_percent_of_their_mean_size": 95.2}, "RPBE against r²SCAN+rVV10": {"on_each_member's_sign": {"agree": 2, "disagree": 0}, "on_each_pair's_order": {"agree": 1, "disagree": 0}, "mean_difference": -2.27, "mean_absolute_difference_as_percent_of_the_mean_size": 78.0, "mean_absolute_difference_in_changes_between_members_as_percent_of_their_mean_size": 66.7}}}, {"quantity": "the energy of the whole removal from this site, in eV", "methods_and_checks": ["A model of a step in thermal atomic layer etching. Materials and reagents are varied systematically, so this pair needn't be a known or workable etch. Each value is the energy of its equation's right side less the left, so a large positive one is a very unfavourable step. What isn't in square brackets is a gas. Each gas is the one written molecule, though some would condense or form dimers, as those of Al and Ga do strongly. Plane-wave PAW DFT, with no zero-point terms. Learned potentials proposed the structures, r²SCAN+rVV10 converged them, and any other method is a single point on those. RPBE has no dispersion term, so can put a state that dispersion binds, as it does a large adsorbed molecule, far too high. This sort of step hasn't been checked against measurements on surfaces."], "members": [{"member": "Cu", "note": "[surface] + 2 CH₃COOH → [flat surface] + Cu(CH₃COO)₂ + H₂.", "r²SCAN+rVV10": 0.56, "rev-vdW-DF2": 0.82, "RPBE": 0.74}, {"member": "Ni", "note": "[surface] + 2 CH₃COOH → [flat surface] + Ni(CH₃COO)₂ + H₂. In r²SCAN+rVV10 another spin of Ni(CH₃COO)₂ lies within 0.3 eV, which the other methods didn't calculate and may prefer. Its own record lists a doubt.", "r²SCAN+rVV10": -0.05, "rev-vdW-DF2": 0.23, "RPBE": 0.3}], "agreement": {"margin": 0.03, "rev-vdW-DF2 against r²SCAN+rVV10": {"on_each_member's_sign": {"agree": 1, "disagree": 1}, "on_each_pair's_order": {"agree": 1, "disagree": 0}, "mean_difference": 0.27, "mean_absolute_difference_as_percent_of_the_mean_size": 88.5, "mean_absolute_difference_in_changes_between_members_as_percent_of_their_mean_size": 3.3}, "RPBE against r²SCAN+rVV10": {"on_each_member's_sign": {"agree": 1, "disagree": 1}, "on_each_pair's_order": {"agree": 1, "disagree": 0}, "mean_difference": 0.265, "mean_absolute_difference_as_percent_of_the_mean_size": 86.9, "mean_absolute_difference_in_changes_between_members_as_percent_of_their_mean_size": 27.9}}}, {"quantity": "the energy of the whole removal from the bulk crystal, in eV", "methods_and_checks": ["A model of a step in thermal atomic layer etching. Materials and reagents are varied systematically, so this pair needn't be a known or workable etch. Each value is the energy of its equation's right side less the left, so a large positive one is a very unfavourable step. What isn't in square brackets is a gas. Each gas is the one written molecule, though some would condense or form dimers, as those of Al and Ga do strongly. Plane-wave PAW DFT, with no zero-point terms. Learned potentials proposed the structures, r²SCAN+rVV10 converged them, and any other method is a single point on those. RPBE has no dispersion term, so can put a state that dispersion binds, as it does a large adsorbed molecule, far too high. This sort of step hasn't been checked against measurements on surfaces."], "members": [{"member": "Cu", "note": "[Cu's share of the crystal] + 2 CH₃COOH → Cu(CH₃COO)₂ + H₂.", "r²SCAN+rVV10": 1.53, "rev-vdW-DF2": 1.64, "RPBE": 1.46}, {"member": "Ni", "note": "[Ni's share of the crystal] + 2 CH₃COOH → Ni(CH₃COO)₂ + H₂. In r²SCAN+rVV10 another spin of Ni(CH₃COO)₂ lies within 0.3 eV, which the other methods didn't calculate and may prefer. Its own record lists a doubt.", "r²SCAN+rVV10": 1.25, "rev-vdW-DF2": 1.37, "RPBE": 1.3}], "agreement": {"margin": 0.03, "rev-vdW-DF2 against r²SCAN+rVV10": {"on_each_member's_sign": {"agree": 2, "disagree": 0}, "on_each_pair's_order": {"agree": 1, "disagree": 0}, "mean_difference": 0.115, "mean_absolute_difference_as_percent_of_the_mean_size": 8.3, "mean_absolute_difference_in_changes_between_members_as_percent_of_their_mean_size": 3.6}, "RPBE against r²SCAN+rVV10": {"on_each_member's_sign": {"agree": 2, "disagree": 0}, "on_each_pair's_order": {"agree": 1, "disagree": 0}, "mean_difference": -0.01, "mean_absolute_difference_as_percent_of_the_mean_size": 4.3, "mean_absolute_difference_in_changes_between_members_as_percent_of_their_mean_size": 42.9}}}]}